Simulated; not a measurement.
{"reaction": "Ru(C2H5)Cp(CO)2 + (CH3)2NNH2 → Ru(CH3N(CH3)NH)Cp(CO)2 + C2H6", "what": "Protolysis in the gas: the CH3N(CH3)NH of (CH3)2NNH2 takes the place of C2H5 on Ru, and that leaves with its H.", "abbreviations": {"Cp": "cyclopentadienyl, C5H5"}, "about": "One reaction of two uncharged molecules in the gas. The first is a precursor for atomic layer or chemical vapour deposition, a fragment of one or the product of its earlier exchanges, and the other a co-reactant, etchant, by-product or radical that it may meet. Such reactions run where doses overlap, and are only analogues of those on a surface. The reaction was listed by rule, so the same pair may react faster in another way, and its molecules may never have been made. Each is taken as a monomer, though some, such as BH3 and many of Al's, dimerise. Formulas show which atoms are joined, and no multiple bonds.", "method": {"program": "PySCF 2.15.1, in Gaussian basis sets with density fitting. Elements beyond Kr have scalar-relativistic core potentials, and lighter ones no relativity.", "search": "The learned potential OrbMol-v2 searched each molecule's shapes, conformers and spins. It sought the path from random guesses with the bonds half made, and by drawing the free molecules together, and followed each saddle down on both sides. Isomers of one complex are taken to interconvert freely.", "structures": "The lowest few forms of each molecule and the lowest path's saddles were relaxed in ωB97X-D3(BJ), in def2-TZVP with def2-SVP on C and H. So were that path's intermediates, and the reactants' complex and the deepest one where the potential binds them by over 34 kJ/mol, in one whole spin. That functional also gave the harmonic vibrations (by finite differences), the dipoles, the Mayer bond orders and the Hirshfeld charges, whose free atoms are spherical, spin-restricted Hartree–Fock ones.", "energies": "Single points on those structures in def2-TZVPD, with no counterpoise correction. ωB97M-V is the main method, and each molecule has the spin that is lowest in it. Open shells are unrestricted, and so is a singlet saddle, pair's complex or molecule with a partly filled d shell, where ωB97X-D3(BJ) finds that lower. Those states were tested for stability only in that functional, from which the others start. The d⁰ molecules of Cr, Ru and Os were tested too, unless a doubt says otherwise, but are taken as open shells only where all four functionals prefer that by 8 kJ/mol or more, since exact exchange favours it. Other singlet molecules are restricted and untested. r²SCAN has no exact exchange, and usually puts barriers too low. Spin–orbit coupling is left out, but for the levels of free O, OH and halogen atoms, which are from separate first-order PBE0 runs in our DFT code.", "thermal_terms": "Ideal gases at 1 bar, of rigid rotors with unscaled harmonic vibrations, each in one conformer. The entropy of modes under about 100 cm⁻¹ is damped by Grimme's formula. All the methods share these terms."}, "known_errors": ["Against measurements on small molecules, ωB97M-V missed three of our five marks. Its reaction enthalpies are off by 7 kJ/mol on average (8%) in 27 cases with no transition metal, which passed, and by 20 (24%) in 14 with one, which missed. Its 16 rates of abstraction are off threefold on average, which passed. Its 12 other rates are off twentyfold, and their changes between like cases by 106%, which missed. The worst are its only two of transition metals: Ti(NMe2)4 with NH3 is ten million times too slow, for no known reason, and Fe(CO)4 with H2, which changes spin, 20,000 times too fast. Its 20 activation energies are off by 7 kJ/mol (42%), which missed. In that order CCSD(T), which lacks that Ti case, is off by 6%, 16%, elevenfold, eightfold and 21%. Four more cases have no calculated rate. Nearly all the rates are of silanes and germanes, and none is of Mo, W, Ru, Rh or Ir, nor of an exchange between centres, a silylation, an addition to an oxo or a transfer of O.", "In 47 random cases with a rate, most of them small, a separate search from other random starts gave one over ten times higher in 1 (2%), by 300,000 times, and over ten times lower in 2.", "DFT refines only the potential's lowest saddle for a stage, unless that fails. "], "molecules": {"Ru(C2H5)Cp(CO)2": {"spin": "singlet", "reacting_bonds": ["Ru–C 2.13 Å, order 0.91"], "charges_e": ["Ru +0.33"], "dipole_D": 2.94, "symmetry_number": 1}, "(CH3)2NNH2": {"spin": "singlet", "reacting_bonds": ["H–N 1.01 Å, order 0.99"], "dipole_D": 1.7, "symmetry_number": 1}, "Ru(CH3N(CH3)NH)Cp(CO)2": {"spin": "singlet", "reacting_bonds": ["Ru–N 2.10 Å, order 0.82; summed over that group's 2 donor atoms, 0.87"], "charges_e": ["Ru +0.35"], "dipole_D": 2.42, "symmetry_number": 1}, "C2H6": {"spin": "singlet", "reacting_bonds": ["H–C 1.10 Å, order 0.98"], "dipole_D": 0.0, "symmetry_number": 6}}, "reaction_enthalpy_at_298_K_kJ_mol": {"ωB97M-V": 8.8, "PW6B95-D3(BJ)": -4.0, "PBE0-D3(BJ)": -0.4, "r²SCAN-D4": -16.9, "range": "25.7 kJ/mol, of values near zero", "signs": "differ"}, "of_which_zero_point_kJ_mol": -3.6, "reaction_entropy_at_298_K_J_mol_K": -27.9, "ωB97M-V_reaction_free_energy_at_1_bar_kJ_mol": {"100 °C": 19.5, "200 °C": 22.6, "300 °C": 25.8, "400 °C": 29.1}, "run_times": ["search over shapes, conformers and spins, with the learned potential OrbMol-v2, 3 runs (8 to 22 atoms): 12 to 219 s each on 4 vCPUs (AMD EPYC, Intel Xeon).", "ωB97X-D3(BJ) relaxations and vibrations, and single points in four functionals, in PySCF (22 atoms): 4,046 s on 8 vCPUs (AMD EPYC).", "ωB97X-D3(BJ) relaxations and vibrations, and single points in four functionals, in PySCF, 2 runs (8 to 12 atoms): 34 to 291 s each on 4 vCPUs (AMD EPYC).", "search over shapes, conformers and spins, with the learned potential OrbMol-v2 (26 atoms): 245 s on 16 vCPUs (AMD EPYC).", "ωB97X-D3(BJ) relaxations and vibrations, and single points in four functionals, in PySCF (26 atoms): 5,048 s on 16 vCPUs (AMD EPYC).", "search for a reaction's path, with the learned potential OrbMol-v2, 3 runs (34 atoms): 1,840 to 2,920 s each on 16 vCPUs (AMD EPYC, Intel Xeon).", "ωB97X-D3(BJ) saddle search and vibrations, and single points in four functionals, in PySCF (34 atoms): 6,273 s on 16 vCPUs (AMD EPYC)."]}